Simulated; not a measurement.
{"formula": "Sr3Pd4Al7", "space_group": "C2/m", "property": "Bader charges", "method": {"name": "r²SCAN, with Bader's analysis of the density", "program": "our DFT code", "known_error": "In our tests on over 100 crystals, our DFT code's and VASP's mean charges of an element differed by 0.01 e in the median, and by about 0.3 e at most, in perchlorates, where our DFT code's match a calculation with all the electrons."}, "notes": ["Sites are numbered by element in the order of the structure's list, and are given only where an element's atoms differ by 0.05 e or more.", "A Bader charge is not an oxidation state: in a salt it's usually smaller, and in an alloy it also counts how the atoms share the space.", "Our own script averages the atoms' charges, and gives any maximum of the density on a bond between two like atoms of a non-metal or metalloid to those atoms.", "Electrons between the atoms, as in an electride, count as an atom's unless the density has a maximum there."], "caution": "The crystal's structure or ground state is in some doubt; see the notes after the results.", "values": {"mean_charges_e": {"Sr": 1.35, "Pd": -2.44, "Al": 0.82}, "charges_of_unlike_sites_e": {"Sr1": 1.39, "Sr2": 1.33, "Pd1": -2.7, "Pd2": -2.18, "Al1": 0.08, "Al2": 1.05, "Al3": 0.73, "Al4": 1.03}, "mean_basin_volumes_Å3": {"Sr": 19.9, "Pd": 32.1, "Al": 15.5}}, "structure": {"cell": {"a": 16.463, "b": 4.346, "c": 10.522, "beta": 127.95}, "sites": [["Sr", "2a", 0, 0, 0], ["Sr", "4i", 0.2921, 0, 0.301], ["Pd", "4i", 0.1097, 0, 0.8224], ["Pd", "4i", 0.3188, 0, 0.62], ["Al", "2c", 0, 0, 0.5], ["Al", "4i", 0.1171, 0, 0.3989], ["Al", "4i", 0.3091, 0, 1.0036], ["Al", "4i", 0.504, 0, 0.7074]], "relaxed_in": "r²SCAN", "starting_structure": "a guess, made by putting other elements into a known structure and scaling its cell"}, "ground_state": {"method": "r²SCAN", "program": "our DFT code", "energy_above_hull_meV_per_atom": 78, "magnetic_order": "none"}, "notes_on_the_results": {"notes": ["The remaining notes are on the crystal's structure and ground state.", "The crystal's relaxation moved far from the starting structure."]}, "run_times": {"this_property": ["Our DFT code, r²SCAN single point with Bader charges (14 atoms, 324 k-points): 23 s on 16 vCPUs (AMD EPYC)."]}}